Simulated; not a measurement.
{"material": "P6₃/mmc Ho(10-10) on I4mm Pb₂ZrTiO₆(110) [perovskite (100)]", "family": "metals on semiconductors and insulators", "design": {"substrate": "Pb2ZrTiO6", "film": "Ho", "fit": 1}, "method": "One abrupt interface between two stoichiometric slabs in vacuum, at 0 K, with the film strained to the substrate. The bulk runs that line the slabs up are on that build too, but HSE06's edges are from an earlier one, and keep the places that they have there against the middle of r²SCAN+rVV10's gap. Indices are on the axes of each space group's standard setting. Each crystal was relaxed beforehand in r²SCAN+rVV10 in VASP. The learned potential PET-MAD ranked its faces and endings, and with D3 chose the arrangement, and but for magnetic metals and some other magnets set the film's thinning and inner displacements and each slab's far face, which DFT holds as they are. On earlier builds of our DFT code (PAW, 480 eV, dipole correction), r²SCAN+rVV10 first relaxed up to 6 Å on each side of the interface, and the same atoms of each slab alone, for up to three pairs of endings. The values are those of the pair with the highest work of separation less the cost of its two cuts, which is the potential's less what the bare slabs gain in DFT. Band edges are those of the unstrained bulk crystals in HSE06, plus any spin–orbit shift, lined up by the atoms' potentials in each slab's middle, and followed to the interface along any field there. The spin–orbit shifts of Pb₂ZrTiO₆ are HSE06's own, on that build. They're how far the whole zone's edges move, against the mean potential, when the coupling is turned on.", "check_against_measurements": {"summary": "The barriers were compared with published measurements on 249 pairs, whatever face was measured and with a pair's two barriers related by its measured gap, and were 0.45 eV off for electrons and 0.53 for holes (root mean square), with the largest misses on wide gaps. Their differences between two substrates under one metal beat predicting none, though for electrons only narrowly without the gaps of over 5 eV, but those between two metals on one substrate didn't: they were 0.44 eV off against 0.38, though 70% of those measured at 0.2 eV or more had the right sign. The works were compared with those of 62 pairs, mostly from liquid drops on ceramics or glass and then raised by 28% (the median by which the solid metals' calculated surface energies exceed their liquids' measured surface tensions), and were 0.76 J/m² too high on average, most of all on nitrides, SiC and diamond, and their differences were worse than predicting none (1.04 against 0.54 J/m²). The dipole is unchecked. Where two metals' barriers were calculated to differ by 0.65 eV or more, the measured difference was typically a third of that, so a ranking of metals is the calculation's, and may not hold in real contacts. The 25 electron barriers that were calculated at 0.6 eV or less, with 1.5 eV or more for holes, were 0.5 eV too low on average. About a fifth of the library was added after this comparison: most of its magnets, ordered alloys and semimetals, every crystal of over 24 atoms, and those with Pr, Nd or a noble gas. Eleven electron barriers with those metals, seven of them Cr's, were then 0.77 eV off, or 0.43 without Cr on BN, which was 2.2 eV too low. Three more were stopped unfinished.", "properties": {"electron barrier": {"bar": "missed, with an error in a change of substrate of 0.63 eV, against a bar of 0.40 and 1.31 for predicting no change", "least_change_taken_as_resolved": "0.65 eV"}, "hole barrier": {"bar": "missed, with an error in a change of substrate of 0.80 eV, against a bar of 0.40 and 1.71 for predicting no change", "least_change_taken_as_resolved": "0.8 eV"}}, "failed": {"a barrier's change between two metals on one substrate": "an error of 0.44 eV, against a bar of 0.40 and 0.38 for predicting no change", "work of separation": "an error in a change of 1.04 J/m², against a bar of 0.45 and 0.54 for predicting no change"}}, "known_limit": "Against measurements of liquid metals on crystals with a gap, this method's works of separation did worse than predicting no change. They are those of ideal, clean faces, and can be many times the measured ones, above all on diamond, SiC and nitrides. Our DFT code often warns that a k-mesh, which is shifted off Γ, lacks the crystal's symmetry. For 107 bulk crystals with that warning, the HSE06 gaps were within 0.1 eV of VASP's. Its effect on the slabs is untested.", "warnings": ["Pb₂ZrTiO₆ is a small ordered cell, which stands for a crystal whose mixed atoms are usually disordered. Its gap and band edges may differ from a random one's by a few tenths of an eV.", "Nothing tests how far the two crystals would react in time, or whether this interface could be grown. Other faces, endings or oxygen contents can give very different values."], "caution": "Some of these results are doubtful; see the notes after them.", "substrate": {"formula": "Pb2ZrTiO6", "space_group": "I4mm", "lattice_lengths_A": [5.683, 5.683, 8.287], "face": "(110)", "cells_in_the_ending": 1, "outer_planes_before_relaxing": "ZrTiO₄, Pb₂O₂ at 2.0 Å", "on_the_relaxed_bare_face": "each element's outermost atom lies at a depth of 0.0 Å for O, 0.2 Å for Zr, 0.3 Å for Ti and 1.7 Å for Pb", "hse06_gap_eV": 3.11, "r2scan_rvv10_gap_without_spin_orbit_coupling_eV": 2.58, "spin_orbit_coupling_included": true, "bare_ionisation_energy_eV": 5.88, "bare_electron_affinity_eV": 2.77}, "film": {"formula": "Ho", "space_group": "P6_3/mmc", "lattice_lengths_A": [3.595, 3.595, 5.544], "face": "(10-10)", "cells_in_the_ending": 1, "outer_planes_before_relaxing": "Ho, Ho at 1.0 Å", "note": "The lattice lengths are the unstrained crystal's, and the bare levels the strained film's.", "bare_work_function_eV": 3.48}, "fit": "5 cells of Ho(10-10) on 3 of Pb₂ZrTiO₆(110), with [0001] along [1-11], in 99.9 Å² and 190 atoms; the film is strained by +4.4% and −4.0% in the plane and −0.2% along its normal", "values": {"electron_barrier_eV": 0.2, "hole_barrier_eV": 2.91, "work_of_separation_J_per_m2": 2.92, "shortest_distance_across_A": 2.16, "interface_dipole_eV": 0.51}, "standard_errors": {}, "definitions": {"electron_barrier_eV": "The substrate's conduction edge less the Fermi level.", "hole_barrier_eV": "The Fermi level less the substrate's valence edge.", "work_of_separation_J_per_m2": "The energy to part the interface into two relaxed slabs, with the film still strained.", "shortest_distance_across_A": "The shortest distance between an atom of the substrate and one of the film.", "interface_dipole_eV": "How far joining raises the film's levels against the substrate's, from where a common vacuum level puts them."}, "search": ["the learned potential PET-MAD, with D3's dispersion, relaxed 32 placings of 2 pairs of endings, and has a work of separation of 2.97 J/m² for this one", "Pb₂ZrTiO₆ ends, before relaxing and in one cell of its face, in ZrTiO₄, Pb₂O₂ at 2.0 Å", "Ho ends, before relaxing and in one cell of its face, in Ho, Ho at 1.0 Å", "Pb₂ZrTiO₆'s indices are on its ordered cell's axes, and its (110) is the (100) face of its parent perovskite", "the potential has no spin, and was given Y in place of Ho"], "other_endings": [], "bonding": "shortest distance across 2.16 Å (Ho–O, the film's atom first); contacts within 1.17 times their covalent radii and 0.7 Å of both atoms' shortest: Ho–O 27.0 per nm² at 2.16–2.46 Å, Ho–Ti 2.0 per nm² at 2.92–3.00 Å", "structure": {"cell_A": [[5.772, 0.0, 0.0], [-0.53, 17.308, 0.0], [0.0, 0.0, 44.8]], "symbols": "O Pb Pb O Zr Ti O O O O O Pb Pb O Zr Ti O O O O O Pb Pb O Zr Ti O O O O O Pb Pb O Zr Ti O O O O O Pb Pb O Zr Ti O O O O O Pb Pb O Zr Ti O O O O O Pb Pb O Zr Ti O O O O O Pb Pb O Zr Ti O O O O O Pb Pb O Zr Ti O O O O O Pb Pb O Zr Ti O O O O O Pb Pb O Zr Ti O O O O O Pb Pb O Zr Ti O O O O O Pb Pb O Zr Ti O O O O O Pb Pb O Zr Ti O O O O O Pb Pb O Zr Ti O O O O Ho Ho Ho Ho Ho Ho Ho Ho Ho Ho Ho Ho Ho Ho Ho Ho Ho Ho Ho Ho Ho Ho Ho Ho Ho Ho Ho Ho Ho Ho Ho Ho Ho Ho Ho Ho Ho Ho Ho Ho", "substrate_atoms": 150, "positions_from_the_learned_potential_A": [[4.8, 1.56, 6.97], [4.1, 3.86, 7.07], [1.29, 1.42, 7.0], [1.71, 3.7, 7.1], [4.5, 1.13, 8.97], [1.47, 4.09, 8.92], [3.43, 2.86, 9.02], [-0.03, 5.16, 8.86], [2.82, 5.53, 8.89], [0.63, 2.26, 9.07], [1.75, 3.92, 10.94], [1.43, 1.33, 11.08], [4.19, 4.09, 11.03], [4.72, 1.11, 11.06], [1.51, 4.14, 13.01], [4.49, 1.24, 13.01], [0.11, 5.5, 13.01], [3.18, 2.52, 13.01], [0.28, 2.45, 13.01], [3.16, 5.42, 13.01], [4.69, 1.05, 14.96], [4.25, 4.28, 15.02], [1.45, 1.39, 15.02], [1.72, 3.93, 15.08], [4.48, 1.25, 17.03], [1.52, 4.12, 17.03], [3.08, 2.61, 17.03], [0.2, 5.4, 17.03], [3.07, 5.33, 17.03], [0.36, 2.53, 17.03], [1.72, 3.93, 18.98], [1.45, 1.39, 19.04], [4.25, 4.28, 19.04], [4.69, 1.05, 19.1], [1.54, 4.11, 21.09], [4.59, 1.31, 21.03], [0.18, 5.64, 21.0], [3.05, 2.44, 21.11], [0.19, 2.5, 20.89], [3.08, 5.54, 21.09], [4.54, 0.93, 23.06], [3.5, 4.14, 24.06], [2.09, 1.51, 23.07], [0.83, 3.93, 23.06], [4.72, 1.38, 25.11], [0.42, 4.07, 24.82], [3.53, 2.09, 26.73], [3.57, 5.99, 26.76], [0.53, 5.57, 26.25], [0.56, 2.5, 26.16], [4.62, 7.33, 6.97], [3.92, 9.63, 7.07], [1.12, 7.19, 7.0], [1.54, 9.47, 7.1], [4.32, 6.9, 8.97], [1.3, 9.86, 8.92], [3.26, 8.63, 9.02], [-0.21, 10.93, 8.86], [2.64, 11.3, 8.89], [0.45, 8.03, 9.07], [1.57, 9.69, 10.94], [1.26, 7.1, 11.08], [4.01, 9.86, 11.03], [4.54, 6.88, 11.06], [1.33, 9.91, 13.01], [4.32, 7.01, 13.01], [-0.07, 11.27, 13.01], [3.0, 8.28, 13.01], [0.1, 8.22, 13.01], [2.98, 11.19, 13.01], [4.51, 6.82, 14.96], [4.07, 10.05, 15.02], [1.27, 7.16, 15.02], [1.54, 9.7, 15.08], [4.31, 7.02, 17.03], [1.34, 9.89, 17.03], [2.9, 8.38, 17.03], [0.03, 11.17, 17.03], [2.9, 11.1, 17.03], [0.18, 8.3, 17.03], [1.54, 9.7, 18.98], [1.27, 7.16, 19.04], [4.07, 10.05, 19.04], [4.51, 6.82, 19.1], [1.39, 9.83, 21.05], [4.5, 6.83, 21.07], [0.05, 11.36, 21.15], [2.92, 8.3, 21.25], [-0.08, 8.42, 21.01], [3.04, 11.16, 21.09], [4.56, 7.13, 23.06], [4.28, 9.61, 22.77], [1.87, 6.96, 22.96], [1.44, 9.77, 23.18], [4.62, 6.89, 25.09], [1.43, 9.94, 25.07], [2.96, 8.19, 25.07], [0.02, 11.23, 25.44], [2.68, 11.27, 25.7], [0.19, 8.42, 25.6], [4.45, 13.1, 6.97], [3.75, 15.4, 7.07], [0.94, 12.96, 7.0], [1.36, 15.24, 7.1], [4.14, 12.67, 8.97], [1.12, 15.63, 8.92], [3.08, 14.4, 9.02], [-0.38, 16.7, 8.86], [2.46, 17.07, 8.89], [0.27, 13.8, 9.07], [1.39, 15.45, 10.94], [1.08, 12.87, 11.08], [3.83, 15.63, 11.03], [4.37, 12.65, 11.06], [1.15, 15.67, 13.01], [4.14, 12.78, 13.01], [-0.25, 17.03, 13.01], [2.82, 14.05, 13.01], [-0.08, 13.99, 13.01], [2.8, 16.96, 13.01], [4.34, 12.59, 14.96], [3.89, 15.82, 15.02], [1.09, 12.93, 15.02], [1.36, 15.47, 15.08], [4.13, 12.79, 17.03], [1.17, 15.66, 17.03], [2.73, 14.15, 17.03], [-0.15, 16.94, 17.03], [2.72, 16.87, 17.03], [0.0, 14.07, 17.03], [1.36, 15.47, 18.98], [1.09, 12.93, 19.04], [3.89, 15.82, 19.04], [4.34, 12.59, 19.1], [1.19, 15.69, 21.0], [4.12, 12.75, 21.08], [-0.29, 17.01, 21.09], [2.76, 14.0, 21.11], [-0.12, 14.03, 21.12], [2.82, 16.9, 21.04], [4.33, 12.62, 23.09], [4.12, 15.91, 22.78], [1.07, 12.76, 22.76], [1.34, 15.55, 23.11], [4.18, 12.56, 25.09], [1.3, 15.58, 24.92], [2.73, 14.19, 25.28], [-0.11, 16.99, 25.31], [2.73, 16.96, 25.39], [-0.13, 14.23, 25.25], [4.46, 13.88, 37.83], [1.63, 12.14, 36.7], [4.41, 15.61, 34.72], [1.58, 13.88, 33.61], [4.43, 13.94, 31.82], [1.48, 12.22, 30.54], [4.21, 15.59, 26.47], [1.24, 12.98, 26.58], [4.88, 0.03, 37.83], [1.52, 15.6, 36.7], [4.84, 1.76, 34.72], [2.0, 0.03, 33.61], [4.34, 17.25, 31.29], [1.43, 15.53, 29.63], [5.0, 2.19, 28.38], [1.84, 0.67, 26.82], [4.78, 3.49, 37.83], [1.95, 1.75, 36.7], [4.73, 5.23, 34.72], [1.9, 3.49, 33.61], [4.8, 3.47, 31.56], [1.99, 1.74, 30.47], [5.02, 5.8, 28.36], [2.33, 4.03, 27.04], [4.67, 6.95, 37.83], [1.84, 5.22, 36.7], [4.63, 8.69, 34.72], [1.79, 6.95, 33.61], [4.69, 6.98, 31.63], [1.91, 5.13, 30.5], [5.47, 9.77, 27.54], [1.88, 7.38, 26.81], [4.57, 10.41, 37.83], [1.74, 8.68, 36.7], [4.52, 12.15, 34.72], [1.69, 10.41, 33.61], [4.46, 10.46, 31.32], [1.68, 8.5, 30.31], [4.4, 13.26, 28.94], [2.7, 10.59, 28.0]], "relaxed_positions_A": [[4.8, 1.56, 6.97], [4.1, 3.86, 7.07], [1.29, 1.42, 7.0], [1.71, 3.7, 7.1], [4.5, 1.13, 8.97], [1.47, 4.09, 8.92], [3.43, 2.86, 9.02], [-0.03, 5.16, 8.86], [2.82, 5.53, 8.89], [0.63, 2.26, 9.07], [1.75, 3.92, 10.94], [1.43, 1.33, 11.08], [4.19, 4.09, 11.03], [4.72, 1.11, 11.06], [1.51, 4.14, 13.01], [4.49, 1.24, 13.01], [0.11, 5.5, 13.01], [3.18, 2.52, 13.01], [0.28, 2.45, 13.01], [3.16, 5.42, 13.01], [4.69, 1.05, 14.96], [4.25, 4.28, 15.02], [1.45, 1.39, 15.02], [1.72, 3.93, 15.08], [4.48, 1.25, 17.03], [1.52, 4.12, 17.03], [3.08, 2.61, 17.03], [0.2, 5.4, 17.03], [3.07, 5.33, 17.03], [0.36, 2.53, 17.03], [1.72, 3.93, 18.98], [1.45, 1.39, 19.04], [4.25, 4.28, 19.04], [4.69, 1.05, 19.1], [1.49, 4.11, 21.16], [4.57, 1.33, 21.04], [0.19, 5.65, 21.14], [3.08, 2.42, 21.07], [0.21, 2.49, 20.79], [3.09, 5.52, 20.91], [4.61, 0.97, 23.05], [3.35, 4.21, 23.92], [2.01, 1.49, 23.15], [0.68, 3.54, 23.1], [4.6, 1.43, 25.09], [0.27, 4.2, 24.74], [3.43, 2.18, 26.72], [3.44, 5.92, 26.72], [0.36, 5.53, 26.43], [0.43, 2.55, 26.18], [4.62, 7.33, 6.97], [3.92, 9.63, 7.07], [1.12, 7.19, 7.0], [1.54, 9.47, 7.1], [4.32, 6.9, 8.97], [1.3, 9.86, 8.92], [3.26, 8.63, 9.02], [-0.21, 10.93, 8.86], [2.64, 11.3, 8.89], [0.45, 8.03, 9.07], [1.57, 9.69, 10.94], [1.26, 7.1, 11.08], [4.01, 9.86, 11.03], [4.54, 6.88, 11.06], [1.33, 9.91, 13.01], [4.32, 7.01, 13.01], [-0.07, 11.27, 13.01], [3.0, 8.28, 13.01], [0.1, 8.22, 13.01], [2.98, 11.19, 13.01], [4.51, 6.82, 14.96], [4.07, 10.05, 15.02], [1.27, 7.16, 15.02], [1.54, 9.7, 15.08], [4.31, 7.02, 17.03], [1.34, 9.89, 17.03], [2.9, 8.38, 17.03], [0.03, 11.17, 17.03], [2.9, 11.1, 17.03], [0.18, 8.3, 17.03], [1.54, 9.7, 18.98], [1.27, 7.16, 19.04], [4.07, 10.05, 19.04], [4.51, 6.82, 19.1], [1.4, 9.78, 21.04], [4.31, 6.88, 21.08], [0.09, 11.38, 21.1], [3.05, 8.42, 21.03], [-0.06, 8.44, 20.98], [3.04, 11.21, 21.03], [4.46, 7.2, 23.04], [4.26, 9.53, 22.77], [1.28, 6.73, 23.17], [1.55, 10.09, 23.17], [4.59, 6.85, 25.15], [1.61, 9.79, 24.98], [2.95, 8.42, 25.18], [0.02, 11.26, 25.52], [2.7, 11.3, 25.76], [0.23, 8.46, 25.41], [4.45, 13.1, 6.97], [3.75, 15.4, 7.07], [0.94, 12.96, 7.0], [1.36, 15.24, 7.1], [4.14, 12.67, 8.97], [1.12, 15.63, 8.92], [3.08, 14.4, 9.02], [-0.38, 16.7, 8.86], [2.46, 17.07, 8.89], [0.27, 13.8, 9.07], [1.39, 15.45, 10.94], [1.08, 12.87, 11.08], [3.83, 15.63, 11.03], [4.37, 12.65, 11.06], [1.15, 15.67, 13.01], [4.14, 12.78, 13.01], [-0.25, 17.03, 13.01], [2.82, 14.05, 13.01], [-0.08, 13.99, 13.01], [2.8, 16.96, 13.01], [4.34, 12.59, 14.96], [3.89, 15.82, 15.02], [1.09, 12.93, 15.02], [1.36, 15.47, 15.08], [4.13, 12.79, 17.03], [1.17, 15.66, 17.03], [2.73, 14.15, 17.03], [-0.15, 16.94, 17.03], [2.72, 16.87, 17.03], [0.0, 14.07, 17.03], [1.36, 15.47, 18.98], [1.09, 12.93, 19.04], [3.89, 15.82, 19.04], [4.34, 12.59, 19.1], [1.21, 15.69, 21.02], [4.13, 12.74, 21.06], [-0.29, 16.97, 21.07], [2.8, 14.02, 21.1], [-0.09, 14.04, 21.1], [2.86, 16.9, 21.03], [4.36, 12.63, 23.09], [4.15, 15.92, 22.75], [1.09, 12.7, 22.73], [1.37, 15.54, 23.14], [4.18, 12.57, 25.08], [1.29, 15.59, 24.95], [2.71, 14.18, 25.39], [-0.15, 16.99, 25.36], [2.67, 16.98, 25.46], [-0.17, 14.23, 25.27], [4.24, 13.78, 37.59], [1.41, 12.05, 36.46], [4.19, 15.52, 34.48], [1.36, 13.78, 33.37], [4.22, 13.95, 31.71], [1.28, 12.14, 30.39], [4.19, 15.62, 26.48], [1.18, 12.99, 26.58], [4.66, -0.07, 37.59], [1.3, 15.51, 36.46], [4.62, 1.67, 34.48], [1.78, -0.06, 33.37], [4.18, 17.2, 30.87], [1.29, 15.45, 29.73], [4.92, 2.34, 28.27], [1.76, 0.72, 26.83], [4.56, 3.4, 37.59], [1.73, 1.66, 36.46], [4.51, 5.13, 34.48], [1.68, 3.4, 33.37], [4.64, 3.43, 31.38], [1.84, 1.71, 30.4], [4.9, 5.92, 28.33], [2.17, 4.05, 26.95], [4.45, 6.86, 37.59], [1.62, 5.12, 36.46], [4.41, 8.59, 34.48], [1.57, 6.86, 33.37], [4.45, 6.89, 31.57], [1.75, 5.03, 30.4], [5.49, 9.79, 27.3], [1.77, 7.32, 26.75], [4.34, 10.32, 37.59], [1.51, 8.58, 36.46], [4.3, 12.05, 34.48], [1.46, 10.32, 33.37], [4.26, 10.42, 31.24], [1.48, 8.37, 30.16], [4.29, 13.26, 28.92], [2.73, 10.62, 27.97]], "largest_force_eV_per_A": 0.07}, "notes_on_the_results": {"warnings": ["The joined cell has rearranged, moving an atom of O in Pb₂ZrTiO₆ by 3.1 Å and an atom of Ho in Ho by 1.8 Å, and another search could end elsewhere.", "The crystals have begun to react or mix, and the values include that. These atoms have lost at least half of their shortest bonds to their own crystal, and are bonded to the other: 2 O of Pb₂ZrTiO₆ (from Ti to Ho).", "The 4f electrons of Ho are held in the core, as for a trivalent atom. The earlier builds, which ran the first relaxations and any first HSE06 run, had pslibrary's PAW files with an added f projector that was set by agreement with VASP.", "The comparison with measurements had no search of the whole zone, and took every spin–orbit shift from r²SCAN, so it doesn't test how the edges of Pb₂ZrTiO₆ are found here."]}, "run_times": ["structure search with the learned potential PET-MAD and D3 (190 atoms): 845 s on 16 vCPUs (AMD EPYC).", "r²SCAN+rVV10 potentials and edges of a bulk crystal in our DFT code (10 atoms): 7 s on 16 vCPUs (AMD EPYC).", "HSE06 band edges of a bulk crystal in our DFT code (10 atoms): 39 s on 16 vCPUs (Intel Xeon).", "r²SCAN+rVV10 relaxation of a slab in our DFT code, 3 runs (40 to 190 atoms): 163 to 4,225 s each on 16 vCPUs (Intel Xeon).", "r²SCAN+rVV10 single point of a slab in our DFT code (190 atoms): 284 s on 60 vCPUs (Intel Xeon).", "r²SCAN+rVV10 single point of a slab in our DFT code, 2 runs (40 to 150 atoms): 51 to 128 s each on 16 vCPUs (AMD EPYC).", "r²SCAN+rVV10 single point of a slab in our DFT code (190 atoms): 613 s on 32 vCPUs (Intel Xeon).", "r²SCAN+rVV10 single point of a slab in our DFT code (150 atoms): 465 s on 16 vCPUs (Intel Xeon).", "r²SCAN+rVV10 single point of a slab in our DFT code (40 atoms): 145 s on 8 vCPUs (Intel Xeon).", "potentials and band edges of a bulk crystal in our DFT code, in r²SCAN+rVV10 (10 atoms): 8 s on 16 vCPUs (Intel Xeon).", "HSE06 band edges of Pb₂ZrTiO₆, at listed points and over the zone, in our DFT code (10 atoms): 21 s on 16 vCPUs (AMD EPYC).", "HSE06 band edges of Pb₂ZrTiO₆ over the zone, without and with spin–orbit coupling, each started from r²SCAN, in our DFT code (10 atoms): 351 s on 16 vCPUs (Intel Xeon)."]}